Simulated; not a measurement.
{"series": "Ordered monolayers: R = butyl; bare α-Al₂O₃(1-102); 2.74 molecules per nm²", "what_changes": "the head", "about": "These values are gathered from the members' own records, and the series may have further members that aren't given here. A pair of members is compared in the methods that have both. The methods disagree on it if two put it in opposite orders, each by more than any stated margin, and it's otherwise too close to tell if one is within that margin. Signs are counted likewise. A percentage is null where the mean size is within the margin. Agreement between methods doesn't show that they're right.", "quantities": [{"quantity": "the energy of the equation, per molecule, in eV", "methods_and_checks": ["Plane-wave PAW DFT in VASP 6.6.1, at 0 K with no vibrations. rev-vdW-DF2 relaxed the structures, and r²SCAN+rVV10, optB88-vdW and BEEF-vdW are single points on those. These calculations missed our marks against measured monolayers, as their changes of work function are off by 69 to 87%, mostly too negative, and their energies are unchecked. A second, harder search of 55 random layers found a packing over 0.1 eV lower for 3 of them, by up to 0.3 eV (16%). It moved their changes of work function, which depend strongly on the packing, by about 0.14 eV (12%) on average, and by up to 1.6 eV."], "members": [{"member": "R–COOH → RCOO* + H*", "rev-vdW-DF2": -3.2, "r²SCAN+rVV10": -3.46, "optB88-vdW": -3.46, "BEEF-vdW": -2.75}, {"member": "R–NH₂ → RNH₂*", "rev-vdW-DF2": -2.05, "r²SCAN+rVV10": -2.18, "optB88-vdW": -2.23, "BEEF-vdW": -1.6}, {"member": "R–OH → RO* + H*", "note": "Protons moved as it relaxed. In each cell the molecules have given 1 to the face, where by the equation they give 2. The values are of the relaxed structure.", "rev-vdW-DF2": -2.1, "r²SCAN+rVV10": -2.21, "optB88-vdW": -2.3, "BEEF-vdW": -1.62}, {"member": "R–PO(OH)₂ → RPO₃H* + H*", "note": "Protons moved as it relaxed. In each cell the molecules have given 3 to the face, where by the equation they give 2. The values are of the relaxed structure.", "rev-vdW-DF2": -4.29, "r²SCAN+rVV10": -4.63, "optB88-vdW": -4.56, "BEEF-vdW": -3.72}, {"member": "R–SO₃H → RSO₃* + H*", "rev-vdW-DF2": -3.61, "r²SCAN+rVV10": -3.92, "optB88-vdW": -3.89, "BEEF-vdW": -3.16}], "agreement": {"margin": 0.1, "all methods": {"on_each_member's_sign": {"agree": 5, "disagree": 0}, "on_each_pair's_order": {"agree": 9, "disagree": 0, "too_close_to_tell": 1}}, "r²SCAN+rVV10 against rev-vdW-DF2": {"on_each_member's_sign": {"agree": 5, "disagree": 0}, "on_each_pair's_order": {"agree": 9, "disagree": 0, "too_close_to_tell": 1}, "mean_difference": -0.23, "mean_absolute_difference_as_percent_of_the_mean_size": 7.5, "mean_absolute_difference_in_changes_between_members_as_percent_of_their_mean_size": 10.7}, "optB88-vdW against rev-vdW-DF2": {"on_each_member's_sign": {"agree": 5, "disagree": 0}, "on_each_pair's_order": {"agree": 9, "disagree": 0, "too_close_to_tell": 1}, "mean_difference": -0.238, "mean_absolute_difference_as_percent_of_the_mean_size": 7.8, "mean_absolute_difference_in_changes_between_members_as_percent_of_their_mean_size": 4.5}, "BEEF-vdW against rev-vdW-DF2": {"on_each_member's_sign": {"agree": 5, "disagree": 0}, "on_each_pair's_order": {"agree": 9, "disagree": 0, "too_close_to_tell": 1}, "mean_difference": 0.48, "mean_absolute_difference_as_percent_of_the_mean_size": 15.7, "mean_absolute_difference_in_changes_between_members_as_percent_of_their_mean_size": 4.5}}}, {"quantity": "the change of work function, in eV", "methods_and_checks": ["Plane-wave PAW DFT in VASP 6.6.1, at 0 K with no vibrations. rev-vdW-DF2 relaxed the structures, and r²SCAN+rVV10, optB88-vdW and BEEF-vdW are single points on those. These calculations missed our marks against measured monolayers, as their changes of work function are off by 69 to 87%, mostly too negative, and their energies are unchecked. A second, harder search of 55 random layers found a packing over 0.1 eV lower for 3 of them, by up to 0.3 eV (16%). It moved their changes of work function, which depend strongly on the packing, by about 0.14 eV (12%) on average, and by up to 1.6 eV."], "members": [{"member": "R–COOH → RCOO* + H*", "rev-vdW-DF2": -1.05, "r²SCAN+rVV10": -1.04, "optB88-vdW": -1.05, "BEEF-vdW": -0.98}, {"member": "R–NH₂ → RNH₂*", "rev-vdW-DF2": -1.87, "r²SCAN+rVV10": -1.88, "optB88-vdW": -1.88, "BEEF-vdW": -1.85}, {"member": "R–OH → RO* + H*", "note": "Protons moved as it relaxed. In each cell the molecules have given 1 to the face, where by the equation they give 2. The values are of the relaxed structure.", "rev-vdW-DF2": -1.32, "r²SCAN+rVV10": -1.31, "optB88-vdW": -1.32, "BEEF-vdW": -1.26}, {"member": "R–PO(OH)₂ → RPO₃H* + H*", "note": "Protons moved as it relaxed. In each cell the molecules have given 3 to the face, where by the equation they give 2. The values are of the relaxed structure.", "rev-vdW-DF2": -0.51, "r²SCAN+rVV10": -0.45, "optB88-vdW": -0.51, "BEEF-vdW": -0.4}, {"member": "R–SO₃H → RSO₃* + H*", "rev-vdW-DF2": -0.35, "r²SCAN+rVV10": -0.3, "optB88-vdW": -0.34, "BEEF-vdW": -0.27}], "agreement": {"margin": 0.3, "all methods": {"on_each_member's_sign": {"agree": 4, "disagree": 0, "too_close_to_tell": 1}, "on_each_pair's_order": {"agree": 8, "disagree": 0, "too_close_to_tell": 2}}, "r²SCAN+rVV10 against rev-vdW-DF2": {"on_each_member's_sign": {"agree": 4, "disagree": 0, "too_close_to_tell": 1}, "on_each_pair's_order": {"agree": 8, "disagree": 0, "too_close_to_tell": 2}, "mean_difference": 0.024, "mean_absolute_difference_as_percent_of_the_mean_size": 2.7, "mean_absolute_difference_in_changes_between_members_as_percent_of_their_mean_size": 4.7}, "optB88-vdW against rev-vdW-DF2": {"on_each_member's_sign": {"agree": 5, "disagree": 0}, "on_each_pair's_order": {"agree": 8, "disagree": 0, "too_close_to_tell": 2}, "mean_difference": 0.0, "mean_absolute_difference_as_percent_of_the_mean_size": 0.4, "mean_absolute_difference_in_changes_between_members_as_percent_of_their_mean_size": 1.0}, "BEEF-vdW against rev-vdW-DF2": {"on_each_member's_sign": {"agree": 4, "disagree": 0, "too_close_to_tell": 1}, "on_each_pair's_order": {"agree": 8, "disagree": 0, "too_close_to_tell": 2}, "mean_difference": 0.068, "mean_absolute_difference_as_percent_of_the_mean_size": 6.7, "mean_absolute_difference_in_changes_between_members_as_percent_of_their_mean_size": 5.2}}}]}